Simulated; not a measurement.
{"material": "4H SiC(11-20) on R-3c Ga₂O₃(01-12)", "family": "junctions of semiconductors and insulators", "design": {"substrate": "Ga2O3 R-3c", "film": "SiC 4H", "fit": 1}, "method": "One abrupt interface between two stoichiometric slabs in vacuum, at 0 K, with the film strained to the substrate. Indices are on the axes of each space group's standard setting. Each crystal was relaxed beforehand in r²SCAN+rVV10 in VASP. The learned potential PET-MAD ranked its faces and endings, and with D3 chose the arrangement, and but for magnetic metals and some other magnets set the film's thinning and inner displacements and each slab's far face, which DFT holds as they are. r²SCAN+rVV10 in our DFT code (PAW, 480 eV, dipole correction) relaxed up to 6 Å on each side of the interface, and the same atoms of each slab alone, for up to three pairs of endings. The values are those of the pair with the highest work of separation less the cost of its two cuts, which is the potential's less what the bare slabs gain in DFT. Band edges are those of the unstrained bulk crystals in HSE06, plus any spin–orbit shift from r²SCAN in VASP, lined up by the atoms' potentials in each slab's middle, and followed to the interface along any field there.", "check_against_measurements": {"summary": "The valence offsets were compared with published measurements on 103 pairs, whatever face was measured, and the conduction offsets on 40, many of them derived from measured gaps. They were 0.91 and 0.93 eV off (root mean square). Half of the valence offsets were within 0.38 eV, but 19 missed by over 1 eV, and the worst by 3.9 eV. Sorted afterwards, those with a face that is said to be made neutral by a partly filled plane, or with a warning of a field, did no better than predicting no change, and those with a gap of over 6 eV were about 1.2 eV off. The work and the dipole are unchecked. About a fifth of the library was added after this comparison: most of its magnets, ordered alloys and semimetals, every crystal of over 24 atoms, and those with Pr, Nd or a noble gas.", "properties": {"valence offset": {"bar": "missed, with a mean error in a change of 0.92 eV, against a bar of 0.35 and 1.76 for predicting no change", "least_change_taken_as_resolved": "0.95 eV"}, "conduction offset": {"bar": "missed, with a mean error in a change of 0.70 eV, against a bar of 0.35 and 1.42 for predicting no change", "least_change_taken_as_resolved": "0.95 eV"}}}, "known_limit": "Our DFT code often warns that a k-mesh, which is shifted off Γ, lacks the crystal's symmetry. For 107 bulk crystals with that warning, the HSE06 gaps were within 0.1 eV of VASP's. Its effect on the slabs is untested.", "warnings": ["Nothing tests how far the two crystals would react in time, or whether this interface could be grown. Other faces, endings or oxygen contents can give very different values."], "substrate": {"formula": "Ga2O3", "space_group": "R-3c", "lattice_lengths_A": [4.985, 4.985, 13.421], "face": "(01-12)", "cells_in_the_ending": 1, "outer_planes_before_relaxing": "O₂, Ga₂ at 0.3 Å, O₂ at 1.1 Å, Ga₂ at 1.9 Å", "on_the_relaxed_bare_face": "each element's outermost atom lies at a depth of 0.0 Å for O and 0.4 Å for Ga", "hse06_gap_eV": 4.63, "r2scan_rvv10_gap_without_spin_orbit_coupling_eV": 3.53, "spin_orbit_coupling_included": true, "bare_ionisation_energy_eV": 8.15, "bare_electron_affinity_eV": 3.52}, "film": {"formula": "SiC", "space_group": "P6_3mc (4H)", "lattice_lengths_A": [3.074, 3.074, 10.063], "face": "(11-20)", "cells_in_the_ending": 1, "outer_planes_before_relaxing": "Si₄C₄, Si₄C₄ at 1.5 Å", "on_the_relaxed_bare_face": "each element's outermost atom lies at a depth of 0.0 Å for C and 0.2 Å for Si", "note": "The lattice lengths are the unstrained crystal's, and the bare levels the strained film's.", "hse06_gap_eV": 3.14, "r2scan_rvv10_gap_without_spin_orbit_coupling_eV": 2.57, "spin_orbit_coupling_included": false, "bare_ionisation_energy_eV": 6.53, "bare_electron_affinity_eV": 3.39}, "fit": "1 cell of SiC(11-20) on 2 of Ga₂O₃(01-12), with [1-100] along [01-1-1], in 53.0 Å² and 196 atoms; the film is strained by −0.1% and −0.9% in the plane and +0.2% along its normal", "values": {"valence_offset_eV": 2.43, "conduction_offset_eV": 0.94, "work_of_separation_J_per_m2": 3.8, "shortest_distance_across_A": 1.67, "interface_dipole_eV": 0.81, "alignment": "staggered (type II), with the lower conduction edge in Ga₂O₃ and the higher valence edge in SiC"}, "standard_errors": {}, "definitions": {"valence_offset_eV": "The film's valence edge less the substrate's.", "conduction_offset_eV": "The film's conduction edge less the substrate's.", "work_of_separation_J_per_m2": "The energy to part the interface into two relaxed slabs, with the film still strained.", "shortest_distance_across_A": "The shortest distance between an atom of the substrate and one of the film.", "interface_dipole_eV": "How far joining raises the film's levels against the substrate's, from where a common vacuum level puts them."}, "search": ["the learned potential PET-MAD, with D3's dispersion, relaxed 32 placings, and has a work of separation of 3.88 J/m² for this one", "Ga₂O₃ ends, before relaxing and in one cell of its face, in O₂, Ga₂ at 0.3 Å, O₂ at 1.1 Å, Ga₂ at 1.9 Å", "SiC ends, before relaxing and in one cell of its face, in Si₄C₄, Si₄C₄ at 1.5 Å"], "other_endings": [], "bonding": "shortest distance across 1.67 Å (Si–O, the film's atom first); contacts within 1.17 times their covalent radii and 0.7 Å of both atoms' shortest: Si–O 7.5 per nm² at 1.67–1.72 Å, C–Ga 7.5 per nm² at 1.94–2.04 Å", "structure": {"cell_A": [[0.0, 5.32, 0.0], [-9.971, 0.0, 0.0], [0.0, 0.0, 50.4]], "symbols": "O O Ga Ga O O Ga Ga O O O O Ga Ga O O Ga Ga O O O O Ga Ga O O Ga Ga O O O O Ga Ga O O Ga Ga O O O O Ga Ga O O Ga Ga O O O O Ga Ga O O Ga Ga O O O O Ga Ga O O Ga Ga O O O O Ga Ga O O Ga Ga O O O O Ga Ga O O Ga Ga O O O O Ga Ga O O Ga Ga O O Si Si Si Si C C C C Si Si Si Si C C C C Si Si Si Si C C C C Si Si Si Si C C C C Si Si Si Si C C C C Si Si Si Si C C C C Si Si Si Si C C C C Si Si Si Si C C C C Si Si Si Si C C C C Si Si Si Si C C C C Si Si Si Si C C C C Si Si Si Si C C C C", "substrate_atoms": 100, "positions_from_the_learned_potential_A": [[-4.25, 3.52, 7.64], [-3.22, 0.87, 7.64], [-2.67, 2.64, 8.06], [-9.79, 5.3, 8.06], [-0.96, 1.43, 8.63], [-1.53, 4.09, 8.63], [-0.04, 2.93, 9.44], [-2.45, 0.27, 9.44], [-3.27, 2.19, 9.87], [-4.2, 4.85, 9.87], [-1.72, 0.43, 11.23], [-0.77, 3.09, 11.22], [-9.97, 4.99, 11.59], [-2.49, 2.33, 11.6], [-3.47, 3.79, 12.35], [-4.01, 1.13, 12.35], [-2.49, 5.26, 13.12], [-0.0, 2.6, 13.12], [-0.76, 4.5, 13.46], [-1.74, 1.84, 13.46], [-4.23, 2.76, 14.88], [-3.25, 0.1, 14.88], [-2.49, 2.0, 15.22], [-0.0, 4.66, 15.22], [-0.98, 0.81, 15.98], [-1.51, 3.47, 15.98], [-0.0, 2.28, 16.75], [-2.49, 4.94, 16.75], [-3.25, 1.52, 17.09], [-4.23, 4.18, 17.09], [-1.74, 5.1, 18.51], [-0.76, 2.44, 18.51], [-0.0, 4.33, 18.85], [-2.49, 1.67, 18.85], [-3.48, 3.11, 19.68], [-4.01, 0.46, 19.66], [-2.51, 4.61, 20.38], [-9.96, 1.98, 20.39], [-0.77, 3.86, 20.7], [-1.72, 1.19, 20.67], [-4.17, 2.02, 22.31], [-3.27, 4.73, 22.21], [-2.38, 1.31, 22.42], [-0.06, 4.14, 22.43], [-0.94, 0.29, 23.13], [-1.55, 2.86, 23.16], [-9.96, 1.85, 24.04], [-2.55, 4.15, 24.12], [-2.95, 0.74, 24.5], [-4.56, 3.94, 24.41], [-9.24, 3.52, 7.64], [-8.21, 0.87, 7.64], [-7.65, 2.64, 8.06], [-4.81, 5.3, 8.06], [-5.94, 1.43, 8.63], [-6.52, 4.09, 8.63], [-5.03, 2.93, 9.44], [-7.43, 0.27, 9.44], [-8.26, 2.19, 9.87], [-9.19, 4.85, 9.87], [-6.71, 0.43, 11.23], [-5.75, 3.09, 11.22], [-4.98, 4.99, 11.59], [-7.48, 2.33, 11.6], [-8.46, 3.79, 12.35], [-8.99, 1.13, 12.35], [-7.48, 5.26, 13.12], [-4.99, 2.6, 13.12], [-5.74, 4.5, 13.46], [-6.72, 1.84, 13.46], [-9.21, 2.76, 14.88], [-8.23, 0.1, 14.88], [-7.48, 2.0, 15.22], [-4.99, 4.66, 15.22], [-5.97, 0.81, 15.98], [-6.5, 3.47, 15.98], [-4.99, 2.28, 16.75], [-7.48, 4.94, 16.75], [-8.23, 1.52, 17.09], [-9.21, 4.18, 17.09], [-6.72, 5.1, 18.51], [-5.74, 2.44, 18.51], [-4.99, 4.33, 18.85], [-7.48, 1.67, 18.85], [-8.45, 3.15, 19.66], [-8.99, 0.48, 19.67], [-7.48, 4.63, 20.41], [-4.99, 1.94, 20.37], [-5.73, 3.83, 20.69], [-6.72, 1.19, 20.71], [-9.21, 2.23, 22.2], [-8.27, 4.85, 22.26], [-7.47, 1.44, 22.46], [-4.99, 3.95, 22.44], [-6.06, 0.16, 23.1], [-6.45, 2.9, 23.06], [-4.84, 1.21, 23.97], [-7.39, 4.2, 23.97], [-8.0, 1.69, 24.42], [-9.63, 3.84, 24.45], [-2.06, 4.19, 42.52], [-7.05, 3.79, 42.52], [-9.56, 2.41, 42.49], [-4.57, 0.25, 42.49], [-0.34, 3.98, 42.76], [-5.32, 4.0, 42.76], [-7.83, 2.22, 42.68], [-2.85, 0.44, 42.68], [-2.19, 1.36, 41.24], [-7.18, 1.31, 41.24], [-9.66, 4.87, 41.26], [-4.68, 3.11, 41.26], [-0.33, 1.31, 41.21], [-5.31, 1.35, 41.21], [-7.8, 4.87, 41.22], [-2.81, 3.11, 41.22], [-2.18, 4.0, 39.65], [-7.17, 3.98, 39.65], [-9.66, 2.21, 39.64], [-4.67, 0.45, 39.64], [-0.31, 3.99, 39.67], [-5.29, 3.99, 39.68], [-7.78, 2.2, 39.66], [-2.79, 0.46, 39.66], [-2.19, 1.34, 38.12], [-7.17, 1.33, 38.12], [-9.66, 4.87, 38.13], [-4.68, 3.11, 38.13], [-0.31, 1.33, 38.12], [-5.3, 1.33, 38.12], [-7.78, 4.87, 38.12], [-2.8, 3.11, 38.12], [-2.18, 3.99, 36.59], [-7.17, 3.99, 36.59], [-9.66, 2.22, 36.59], [-4.67, 0.44, 36.59], [-0.31, 3.99, 36.59], [-5.29, 3.99, 36.59], [-7.78, 2.21, 36.59], [-2.79, 0.45, 36.59], [-2.18, 1.33, 35.04], [-7.17, 1.33, 35.04], [-9.66, 4.88, 35.05], [-4.67, 3.1, 35.05], [-0.31, 1.33, 35.05], [-5.29, 1.33, 35.05], [-7.78, 4.87, 35.05], [-2.79, 3.11, 35.05], [-2.18, 3.99, 33.5], [-7.17, 3.99, 33.5], [-9.66, 2.22, 33.5], [-4.67, 0.44, 33.5], [-0.31, 3.99, 33.5], [-5.29, 3.99, 33.51], [-7.78, 2.21, 33.5], [-2.79, 0.45, 33.5], [-2.18, 1.33, 31.96], [-7.17, 1.33, 31.96], [-9.66, 4.88, 31.96], [-4.67, 3.1, 31.96], [-0.31, 1.33, 31.96], [-5.29, 1.33, 31.96], [-7.78, 4.87, 31.96], [-2.79, 3.11, 31.96], [-2.18, 4.0, 30.44], [-7.17, 3.98, 30.43], [-9.66, 2.2, 30.42], [-4.68, 0.46, 30.41], [-0.3, 3.98, 30.43], [-5.29, 4.0, 30.43], [-7.78, 2.21, 30.42], [-2.8, 0.45, 30.43], [-2.19, 1.34, 28.9], [-7.18, 1.32, 28.88], [-9.64, 4.84, 28.89], [-4.66, 3.14, 28.89], [-0.31, 1.3, 28.89], [-5.3, 1.37, 28.88], [-7.76, 4.85, 28.88], [-2.78, 3.12, 28.91], [-2.14, 4.02, 27.39], [-7.14, 3.94, 27.34], [-9.68, 2.14, 27.32], [-4.7, 0.52, 27.31], [-0.28, 3.93, 27.36], [-5.27, 4.06, 27.36], [-7.81, 2.18, 27.34], [-2.83, 0.46, 27.37], [-2.19, 1.38, 25.89], [-7.21, 1.28, 25.82], [-9.56, 4.77, 25.84], [-4.56, 3.19, 25.89], [-0.38, 1.15, 25.83], [-5.37, 1.53, 25.81], [-7.69, 4.83, 25.85], [-2.71, 3.13, 25.92]], "relaxed_positions_A": [[-4.25, 3.52, 7.64], [-3.22, 0.87, 7.64], [-2.67, 2.64, 8.06], [-9.79, 5.3, 8.06], [-0.96, 1.43, 8.63], [-1.53, 4.09, 8.63], [-0.04, 2.93, 9.44], [-2.45, 0.27, 9.44], [-3.27, 2.19, 9.87], [-4.2, 4.85, 9.87], [-1.72, 0.43, 11.23], [-0.77, 3.09, 11.22], [-9.97, 4.99, 11.59], [-2.49, 2.33, 11.6], [-3.47, 3.79, 12.35], [-4.01, 1.13, 12.35], [-2.49, 5.26, 13.12], [0.0, 2.6, 13.12], [-0.76, 4.5, 13.46], [-1.74, 1.84, 13.46], [-4.23, 2.76, 14.88], [-3.25, 0.1, 14.88], [-2.49, 2.0, 15.22], [0.0, 4.66, 15.22], [-0.98, 0.81, 15.98], [-1.51, 3.47, 15.98], [0.0, 2.28, 16.75], [-2.49, 4.94, 16.75], [-3.25, 1.52, 17.09], [-4.23, 4.18, 17.09], [-1.74, 5.1, 18.51], [-0.76, 2.44, 18.51], [0.0, 4.33, 18.85], [-2.49, 1.67, 18.85], [-3.48, 3.12, 19.65], [-4.0, 0.47, 19.63], [-2.51, 4.61, 20.39], [-9.96, 1.98, 20.4], [-0.77, 3.87, 20.68], [-1.73, 1.2, 20.66], [-4.17, 2.02, 22.29], [-3.27, 4.74, 22.18], [-2.38, 1.31, 22.43], [-0.06, 4.14, 22.43], [-0.9, 0.33, 23.08], [-1.55, 2.87, 23.15], [-9.96, 1.85, 24.04], [-2.57, 4.1, 24.16], [-2.92, 0.71, 24.48], [-4.57, 3.93, 24.4], [-9.24, 3.52, 7.64], [-8.21, 0.87, 7.64], [-7.65, 2.64, 8.06], [-4.81, 5.3, 8.06], [-5.94, 1.43, 8.63], [-6.52, 4.09, 8.63], [-5.03, 2.93, 9.44], [-7.43, 0.27, 9.44], [-8.26, 2.19, 9.87], [-9.19, 4.85, 9.87], [-6.71, 0.43, 11.23], [-5.75, 3.09, 11.22], [-4.98, 4.99, 11.59], [-7.48, 2.33, 11.6], [-8.46, 3.79, 12.35], [-8.99, 1.13, 12.35], [-7.48, 5.26, 13.12], [-4.99, 2.6, 13.12], [-5.74, 4.5, 13.46], [-6.72, 1.84, 13.46], [-9.21, 2.76, 14.88], [-8.23, 0.1, 14.88], [-7.48, 2.0, 15.22], [-4.99, 4.66, 15.22], [-5.97, 0.81, 15.98], [-6.5, 3.47, 15.98], [-4.99, 2.28, 16.75], [-7.48, 4.94, 16.75], [-8.23, 1.52, 17.09], [-9.21, 4.18, 17.09], [-6.72, 5.1, 18.51], [-5.74, 2.44, 18.51], [-4.99, 4.33, 18.85], [-7.48, 1.67, 18.85], [-8.45, 3.16, 19.64], [-8.99, 0.49, 19.65], [-7.48, 4.63, 20.42], [-4.98, 1.94, 20.39], [-5.72, 3.84, 20.67], [-6.72, 1.2, 20.69], [-9.2, 2.26, 22.17], [-8.27, 4.87, 22.23], [-7.46, 1.44, 22.46], [-5.0, 3.94, 22.44], [-6.05, 0.16, 23.08], [-6.47, 2.92, 23.04], [-4.82, 1.15, 23.99], [-7.41, 4.2, 23.99], [-8.0, 1.67, 24.4], [-9.61, 3.85, 24.43], [-2.06, 4.18, 42.53], [-7.05, 3.78, 42.53], [-9.56, 2.4, 42.51], [-4.57, 0.24, 42.5], [-0.34, 3.97, 42.78], [-5.32, 3.99, 42.78], [-7.83, 2.21, 42.7], [-2.85, 0.43, 42.7], [-2.19, 1.34, 41.25], [-7.18, 1.29, 41.25], [-9.66, 4.86, 41.28], [-4.68, 3.1, 41.28], [-0.33, 1.3, 41.23], [-5.31, 1.34, 41.23], [-7.8, 4.86, 41.23], [-2.81, 3.1, 41.23], [-2.18, 3.99, 39.67], [-7.17, 3.96, 39.67], [-9.66, 2.2, 39.66], [-4.67, 0.44, 39.66], [-0.31, 3.98, 39.69], [-5.29, 3.98, 39.69], [-7.78, 2.19, 39.68], [-2.79, 0.45, 39.68], [-2.19, 1.33, 38.14], [-7.17, 1.32, 38.14], [-9.66, 4.86, 38.14], [-4.68, 3.1, 38.15], [-0.31, 1.32, 38.14], [-5.3, 1.32, 38.14], [-7.78, 4.86, 38.14], [-2.8, 3.1, 38.14], [-2.18, 3.98, 36.6], [-7.17, 3.98, 36.6], [-9.66, 2.21, 36.6], [-4.67, 0.43, 36.6], [-0.31, 3.98, 36.6], [-5.29, 3.98, 36.6], [-7.78, 2.2, 36.6], [-2.79, 0.44, 36.6], [-2.18, 1.32, 35.06], [-7.17, 1.32, 35.06], [-9.66, 4.87, 35.06], [-4.67, 3.09, 35.06], [-0.31, 1.32, 35.06], [-5.29, 1.32, 35.06], [-7.78, 4.86, 35.06], [-2.79, 3.1, 35.06], [-2.18, 3.98, 33.52], [-7.17, 3.98, 33.52], [-9.66, 2.21, 33.52], [-4.67, 0.43, 33.52], [-0.31, 3.98, 33.52], [-5.29, 3.98, 33.52], [-7.78, 2.2, 33.52], [-2.79, 0.44, 33.52], [-2.18, 1.32, 31.98], [-7.17, 1.32, 31.98], [-9.66, 4.87, 31.98], [-4.67, 3.09, 31.98], [-0.31, 1.32, 31.98], [-5.29, 1.32, 31.98], [-7.78, 4.86, 31.98], [-2.79, 3.1, 31.98], [-2.18, 3.98, 30.45], [-7.17, 3.97, 30.44], [-9.66, 2.19, 30.44], [-4.68, 0.45, 30.43], [-0.3, 3.97, 30.44], [-5.29, 3.99, 30.44], [-7.78, 2.2, 30.43], [-2.8, 0.44, 30.45], [-2.19, 1.32, 28.91], [-7.17, 1.31, 28.89], [-9.64, 4.83, 28.9], [-4.66, 3.13, 28.91], [-0.31, 1.28, 28.9], [-5.3, 1.36, 28.89], [-7.77, 4.84, 28.9], [-2.78, 3.1, 28.93], [-2.15, 4.0, 27.4], [-7.14, 3.94, 27.36], [-9.68, 2.14, 27.33], [-4.7, 0.5, 27.33], [-0.28, 3.93, 27.36], [-5.28, 4.04, 27.36], [-7.81, 2.18, 27.34], [-2.83, 0.44, 27.38], [-2.19, 1.35, 25.9], [-7.21, 1.28, 25.83], [-9.56, 4.77, 25.84], [-4.57, 3.17, 25.9], [-0.38, 1.15, 25.84], [-5.37, 1.51, 25.82], [-7.69, 4.83, 25.86], [-2.71, 3.1, 25.93]], "largest_force_eV_per_A": 0.025}, "run_times": ["structure search with the learned potential PET-MAD and D3 (196 atoms): 982 s on 16 vCPUs (AMD EPYC).", "r²SCAN+rVV10 potentials and edges of a bulk crystal in our DFT code, 2 runs (8 to 10 atoms): 5 to 9 s each on 16 vCPUs (AMD EPYC).", "HSE06 band edges of a bulk crystal in our DFT code, 2 runs (8 to 10 atoms): 6 to 7 s each on 16 vCPUs (AMD EPYC).", "r²SCAN+rVV10 relaxation of a slab in our DFT code, 3 runs (96 to 196 atoms): 66 to 704 s each on 16 vCPUs (AMD EPYC, Intel Xeon).", "r²SCAN+rVV10 single point of a slab in our DFT code, 3 runs (96 to 196 atoms): 20 to 103 s each on 16 vCPUs (AMD EPYC)."]}